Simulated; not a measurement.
{"formula": "Mg2PtIn8", "space_group": "P4/mmm", "property": "orbital make-up of the electronic states", "method": {"name": "r²SCAN, with Löwdin's projections of the states", "program": "our DFT code", "known_error": "In our tests on 61 crystals, our DFT code and VASP agreed within 0.05 eV on a centre and 1 point on a share nine times in ten, but another choice of orbitals often changes a share by 10 to 60% of itself, and typically moves a centre by 0.1 eV, or by 0.3 for an early metal's d and 0.7 for a metal's p."}, "notes": ["Our DFT code projects the states on free atoms' orbitals, made orthogonal by Löwdin's method, and our own script averages over energy, so counts and shares are approximate.", "A shell's centre is the mean energy of the middle 80% of its filled states, over all its element's atoms, and its marks are the means around their 10% and 90% points. Its count includes its share of the bonds, so a formally empty shell has one too.", "Energies are from the Fermi level, and states are counted down to −12 eV, or −17 for In 5s and In 5p. A shell may have gaps between its marks, so its centre is a mean and needn't be a level. Weight in a distant band can pull a mark far out, and the centre too.", "Densities of states are of both spins, and are converged to about 5%, except beside narrow peaks and in dips. Those at the Fermi level are averaged over about 0.1 eV, so beside a steep edge they take in its tail.", "The rest of the states lies in shells that aren't named, such as most elements' outer s, or in no orbital, as between the atoms. Most metals' empty p shells aren't projected on, so their neighbours' counts and shares take in part of that weight.", "These states are calculated without spin–orbit coupling, which would split In 5p and Pt 5d."], "values": {"filled_shells": {"Pt 5d": {"electrons_per_atom": 9.0, "centre_eV": -3.69, "lower_mark_eV": -5.1, "upper_mark_eV": -2.1}, "In 5s": {"electrons_per_atom": 1.2, "centre_eV": -5.28, "lower_mark_eV": -8.8, "upper_mark_eV": -1.1}, "In 5p": {"electrons_per_atom": 2.1, "centre_eV": -3.58, "lower_mark_eV": -7.7, "upper_mark_eV": -0.7}}, "states_at_the_fermi_level_per_eV_per_atom": 0.37, "mean_states_per_eV_per_atom_in_ranges_from_the_fermi_level": {"−1.5 to 0 eV": 0.38, "−0.3 to 0 eV": 0.39, "0 to 0.3 eV": 0.38, "0 to 1.5 eV": 0.41}, "shares_at_the_fermi_level_percent": {"In 5p": 59, "In 5s": 23, "Pt 5d": 5, "the rest": 13}, "states_at_the_fermi_level_per_eV_per_atom_of_its_element": {"Pt 5d": 0.2, "In 5s": 0.12, "In 5p": 0.3}}, "structure": {"cell": {"a": 4.584, "c": 12.316}, "sites": [["Mg", "2g", 0, 0, 0.3175], ["Pt", "1a", 0, 0, 0], ["In", "2e", 0, 0.5, 0.5], ["In", "2h", 0.5, 0.5, 0.3068], ["In", "4i", 0, 0.5, 0.1292]], "relaxed_in": "r²SCAN", "starting_structure": "a guess, made by putting other elements into a known structure and scaling its cell"}, "ground_state": {"method": "r²SCAN", "program": "our DFT code", "energy_above_hull_meV_per_atom": 70, "magnetic_order": "none"}, "notes_on_the_results": {"notes": ["Within 1.5 eV of the Fermi level the density of states, per eV and atom and averaged over about 0.1 eV, is highest (0.46) at +1.45 eV. Within 1.5 eV of the Fermi level it is lowest (0.34) at −0.35 eV."]}, "run_times": {"this_property": ["Our DFT code, r²SCAN single point with density of states (11 atoms, 192 k-points, 1,176-point k-mesh for the density of states): 19 s on 16 vCPUs (AMD EPYC)."]}}